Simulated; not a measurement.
{"material": "P4/mmm TiAlN₂(001) [rock salt (100)] on P4mm BaTiO₃(100)", "family": "metals on semiconductors and insulators", "design": {"substrate": "BaTiO3", "film": "TiAlN2", "fit": 1}, "method": "One abrupt interface between two stoichiometric slabs in vacuum, at 0 K, with the film strained to the substrate. Indices are on the axes of each space group's standard setting. Each crystal was relaxed beforehand in r²SCAN+rVV10 in VASP. The learned potential PET-MAD ranked its faces and endings, and with D3 chose the arrangement, and but for magnetic metals and some other magnets set the film's thinning and inner displacements and each slab's far face, which DFT holds as they are. r²SCAN+rVV10 in our DFT code (PAW, 480 eV, dipole correction) relaxed up to 6 Å on each side of the interface, and the same atoms of each slab alone, for up to three pairs of endings. The values are those of the pair with the highest work of separation less the cost of its two cuts, which is the potential's less what the bare slabs gain in DFT. Band edges are those of the unstrained bulk crystals in HSE06, plus any spin–orbit shift from r²SCAN in VASP, lined up by the atoms' potentials in each slab's middle, and followed to the interface along any field there.", "check_against_measurements": {"summary": "The barriers were compared with published measurements on 249 pairs, whatever face was measured and with a pair's two barriers related by its measured gap, and were 0.45 eV off for electrons and 0.53 for holes (root mean square), with the largest misses on wide gaps. Their differences between two substrates under one metal beat predicting none, though for electrons only narrowly without the gaps of over 5 eV, but those between two metals on one substrate didn't: they were 0.44 eV off against 0.38, though 70% of those measured at 0.2 eV or more had the right sign. The works were compared with those of 62 pairs, mostly from liquid drops on ceramics or glass and then raised by 28% (the median by which the solid metals' calculated surface energies exceed their liquids' measured surface tensions), and were 0.76 J/m² too high on average, most of all on nitrides, SiC and diamond, and their differences were worse than predicting none (1.04 against 0.54 J/m²). The dipole is unchecked. Where two metals' barriers were calculated to differ by 0.65 eV or more, the measured difference was typically a third of that, so a ranking of metals is the calculation's, and may not hold in real contacts. The 25 electron barriers that were calculated at 0.6 eV or less, with 1.5 eV or more for holes, were 0.5 eV too low on average. About a fifth of the library was added after this comparison: most of its magnets, ordered alloys and semimetals, every crystal of over 24 atoms, and those with Pr, Nd or a noble gas. Eleven electron barriers with those metals, seven of them Cr's, were then 0.77 eV off, or 0.43 without Cr on BN, which was 2.2 eV too low. Three more were stopped unfinished.", "properties": {"electron barrier": {"bar": "missed, with an error in a change of substrate of 0.63 eV, against a bar of 0.40 and 1.31 for predicting no change", "least_change_taken_as_resolved": "0.65 eV"}, "hole barrier": {"bar": "missed, with an error in a change of substrate of 0.80 eV, against a bar of 0.40 and 1.71 for predicting no change", "least_change_taken_as_resolved": "0.8 eV"}}, "failed": {"a barrier's change between two metals on one substrate": "an error of 0.44 eV, against a bar of 0.40 and 0.38 for predicting no change", "work of separation": "an error in a change of 1.04 J/m², against a bar of 0.45 and 0.54 for predicting no change"}}, "known_limit": "Against measurements of liquid metals on crystals with a gap, this method's works of separation did worse than predicting no change. They are those of ideal, clean faces, and can be many times the measured ones, above all on diamond, SiC and nitrides.", "warnings": ["Under this face, TiAlN₂'s ordered cell has planes with unlike shares of Al and Ti, where a random alloy's are alike. So its bare levels and the values belong to this ordering and ending, and needn't be the alloy's.", "TiAlN₂ is a small ordered cell, which stands for a crystal whose mixed atoms are usually disordered.", "Nothing tests how far the two crystals would react in time, or whether this interface could be grown. Other faces, endings or oxygen contents can give very different values."], "substrate": {"formula": "BaTiO3", "space_group": "P4mm", "lattice_lengths_A": [3.976, 3.976, 4.038], "face": "(100)", "cells_in_the_ending": 1, "outer_planes_before_relaxing": "TiO₂, BaO at 2.0 Å", "on_the_relaxed_bare_face": "each element's outermost atom lies at a depth of 0.0 Å for O, 0.1 Å for Ti and 1.9 Å for Ba", "hse06_gap_eV": 3.28, "r2scan_rvv10_gap_without_spin_orbit_coupling_eV": 2.21, "spin_orbit_coupling_included": true, "bare_ionisation_energy_eV": 7.45, "bare_electron_affinity_eV": 4.16}, "film": {"formula": "TiAlN2", "space_group": "P4/mmm", "lattice_lengths_A": [2.923, 2.923, 4.207], "face": "(001)", "cells_in_the_ending": 1, "outer_planes_before_relaxing": "TiN, AlN at 2.1 Å", "on_the_relaxed_bare_face": "each element's outermost atom lies at a depth of 0.0 Å for N, 0.0 Å for Ti and 2.1 Å for Al", "note": "The lattice lengths are the unstrained crystal's, and the bare levels the strained film's.", "bare_work_function_eV": 2.03}, "fit": "2 cells of TiAlN₂(001) on 1 of BaTiO₃(100), with [1-10] along [010], in 16.1 Å² and 49 atoms; the film is strained by −2.3% and −3.8% in the plane and +2.9% along its normal", "values": {"electron_barrier_eV": 0.66, "hole_barrier_eV": 2.62, "work_of_separation_J_per_m2": 4.14, "shortest_distance_across_A": 1.97, "interface_dipole_eV": -2.79}, "standard_errors": {"work_of_separation_J_per_m2": 0.22, "electron_barrier_eV": 0.28, "hole_barrier_eV": 0.28, "interface_dipole_eV": 0.42, "shortest_distance_across_A": 0.05}, "definitions": {"electron_barrier_eV": "The substrate's conduction edge less the Fermi level.", "hole_barrier_eV": "The Fermi level less the substrate's valence edge.", "work_of_separation_J_per_m2": "The energy to part the interface into two relaxed slabs, with the film still strained.", "shortest_distance_across_A": "The shortest distance between an atom of the substrate and one of the film.", "interface_dipole_eV": "How far joining raises the film's levels against the substrate's, from where a common vacuum level puts them.", "standard_errors": "Rough allowances for tied endings, a field in a slab, charge in r²SCAN's bands or a semimetal's gap on the k-mesh. They aren't statistical, and leave out the method's own error."}, "search": ["the learned potential PET-MAD, with D3's dispersion, relaxed 32 placings of 4 pairs of endings, and has a work of separation of 3.86 J/m² for this one", "BaTiO₃ ends, before relaxing and in one cell of its face, in TiO₂, BaO at 2.0 Å", "TiAlN₂ ends, before relaxing and in one cell of its face, in TiN, AlN at 2.1 Å", "TiAlN₂'s indices are on its ordered cell's axes, and its (001) is the (100) face of its parent rock salt"], "other_endings": ["in the same DFT with TiAlN₂ ending in AlN, TiN at 2.1 Å, which ranks 0.48 J/m² behind: electron barrier 0.09 eV, hole barrier 3.19 eV, dipole −1.94 eV and work of separation 3.70 J/m², with a bare work function of 2.31 eV for TiAlN₂ and Al–O nearest across (its joined cell's furthest atom, of Al, moved 0.20 Å; less sure, for charge in r²SCAN's own bands)", "another pair of endings ties with the first, in this ranking or in the potential's alone, so its values could have come first"], "bonding": "shortest distance across 1.97 Å (Ti–O, the film's atom first); contacts within 1.17 times their covalent radii and 0.7 Å of both atoms' shortest: Ti–O 12.5 per nm² at 1.97–1.98 Å, N–Ti 6.2 per nm² at 2.19 Å", "structure": {"cell_A": [[3.976, 0.0, 0.0], [0.0, 4.038, 0.0], [0.0, 0.0, 44.8]], "symbols": "Ba O Ti O O Ba O Ti O O Ba O Ti O O Ba O Ti O O Ba O Ti O O Al N Ti N Al N Ti N Al N Ti N Al N Ti N Al N Ti N Al N Ti N", "substrate_atoms": 25, "positions_from_the_learned_potential_A": [[0.01, 0.02, 7.08], [1.98, 1.97, 7.04], [2.0, 2.07, 8.93], [1.99, 3.97, 8.94], [3.97, 1.98, 8.95], [0.0, 0.01, 10.99], [1.99, 1.97, 10.98], [1.99, 2.09, 12.95], [1.99, 3.95, 12.95], [0.0, 1.97, 12.95], [0.0, 0.01, 14.94], [1.99, 1.97, 14.94], [1.99, 2.09, 16.93], [1.99, 3.95, 16.93], [0.0, 1.97, 16.93], [0.0, 0.01, 18.91], [1.99, 1.97, 18.91], [1.94, 2.08, 20.86], [2.0, 3.95, 20.91], [0.04, 1.97, 20.91], [3.97, 4.03, 22.88], [2.0, 1.98, 22.88], [1.99, 1.99, 24.84], [1.99, 4.01, 24.89], [0.01, 2.0, 24.9], [0.01, 4.02, 37.68], [0.0, 1.99, 37.76], [0.01, 1.99, 35.55], [0.01, 4.01, 35.55], [0.01, 4.01, 33.41], [0.01, 2.0, 33.41], [0.01, 1.99, 31.27], [0.01, 4.01, 31.32], [0.01, 4.01, 29.1], [0.01, 1.99, 29.17], [0.01, 1.99, 26.91], [0.01, 4.01, 27.16], [2.0, 2.0, 37.68], [1.99, 4.01, 37.76], [2.0, 4.01, 35.55], [2.0, 1.99, 35.55], [2.0, 2.0, 33.41], [2.0, 4.01, 33.41], [1.99, 4.01, 31.27], [2.0, 2.0, 31.31], [2.0, 2.0, 29.08], [1.99, 4.01, 29.18], [1.99, 4.01, 26.88], [1.99, 1.99, 27.06]], "relaxed_positions_A": [[0.01, 0.02, 7.08], [1.98, 1.97, 7.04], [2.0, 2.07, 8.93], [1.99, 3.97, 8.94], [3.97, 1.98, 8.95], [0.0, 0.01, 10.99], [1.99, 1.97, 10.98], [1.99, 2.09, 12.95], [1.99, 3.95, 12.95], [0.0, 1.97, 12.95], [0.0, 0.01, 14.94], [1.99, 1.97, 14.94], [1.99, 2.09, 16.93], [1.99, 3.95, 16.93], [0.0, 1.97, 16.93], [0.0, 0.01, 18.91], [1.99, 1.97, 18.91], [1.99, 2.07, 20.9], [1.99, 3.96, 20.91], [0.0, 1.98, 20.91], [3.98, 4.03, 22.87], [1.99, 1.99, 22.88], [1.99, 1.99, 24.87], [1.99, 4.01, 24.89], [0.0, 2.0, 24.9], [0.0, 4.02, 37.78], [-0.0, 2.0, 37.86], [0.0, 2.0, 35.65], [0.0, 4.01, 35.65], [0.0, 4.02, 33.51], [0.0, 2.0, 33.51], [0.0, 2.0, 31.34], [0.0, 4.02, 31.38], [0.0, 4.02, 29.12], [0.0, 2.0, 29.22], [0.0, 2.0, 26.88], [0.0, 4.02, 27.15], [1.99, 2.0, 37.78], [1.99, 4.02, 37.86], [1.99, 4.01, 35.65], [1.99, 2.0, 35.65], [1.99, 2.0, 33.51], [1.99, 4.02, 33.51], [1.99, 4.02, 31.34], [1.99, 2.0, 31.39], [1.99, 2.0, 29.1], [1.99, 4.02, 29.22], [1.99, 4.02, 26.86], [1.99, 2.0, 27.07]], "largest_force_eV_per_A": 0.045}, "run_times": ["structure search with the learned potential PET-MAD and D3 (49 atoms): 124 s on 16 vCPUs (AMD EPYC).", "r²SCAN+rVV10 potentials and edges of a bulk crystal in our DFT code (5 atoms): 7 s on 16 vCPUs (Intel Xeon).", "HSE06 band edges of a bulk crystal in our DFT code (5 atoms): 14 s on 16 vCPUs (Intel Xeon).", "r²SCAN+rVV10 relaxation of a slab in our DFT code, 4 runs (24 to 49 atoms): 19 to 194 s each on 16 vCPUs (AMD EPYC, Intel Xeon).", "r²SCAN+rVV10 single point of a slab in our DFT code, 4 runs (24 to 49 atoms): 30 to 126 s each on 16 vCPUs (Intel Xeon).", "r²SCAN+rVV10 relaxation of a slab in our DFT code (24 atoms): 94 s on 16 vCPUs (Intel Xeon).", "r²SCAN+rVV10 single point of a slab in our DFT code (24 atoms): 50 s on 16 vCPUs (Intel Xeon)."]}